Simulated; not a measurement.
{"material": "amorphous Al₆₃Si₃₇ oxynitride with 29% N", "family": "silicate, aluminate and oxynitride glasses", "design": {"Al": 63, "Mg": 0, "Sr": 0, "La": 0, "Y": 0, "Sc": 0, "Ta": 0, "Ti": 0, "nitrogen": 29}, "nominal_atomic_percent": {"Al": 25.49, "Si": 14.97, "O": 42.27, "N": 17.27}, "method": "One small cell of this glass, which a learned potential quenched from the melt. r²SCAN in the DFT code relaxed the atoms without spin, in a cell whose volume the potential had set, and HSE06 was run on the result. A gap lies between a cell's highest filled and lowest empty levels at Γ, so tail and defect states count. The formation energy is from the elements' crystals and O₂ and N₂ molecules, with no correction. The quench is many orders of magnitude faster than any real melt's, and the glass has no hydrogen or pores, so a deposited film may be denser or lighter. This composition may crystallise, unmix or lose nitrogen when it is really melted.", "check_against_measurements": "None of these values has been checked against measurements.", "atoms_in_the_cell": {"Al": 20, "N": 14, "O": 33, "Si": 12}, "shows_crystalline_order": false, "formation_energy_ev_per_atom": -2.45, "r2scan_gap_ev": 3.686, "hse06_gap_ev": 4.611, "relaxation": {"converged": true, "steps": 6, "energy_change_ev": -0.071, "largest_force_left_ev_per_angstrom": 0.016}, "structure_from_the_learned_potential": {"cubic_cell_side_angstrom": 9.771, "positions_angstrom": {"Al": [[0.595, 5.565, 1.21], [1.23, 2.788, 2.026], [1.335, 7.144, 3.788], [3.685, 3.34, 4.083], [7.964, 7.552, 3.84], [6.017, 4.265, 3.611], [8.739, 1.848, 6.738], [7.287, 9.718, 8.693], [2.718, 0.171, 9.312], [8.51, 4.433, 8.218], [9.702, 6.585, 6.329], [6.928, 5.755, 5.901], [6.143, 4.966, 0.517], [9.186, 4.64, 4.011], [3.38, 5.247, 2.245], [2.783, 7.401, 6.951], [9.371, 0.65, 0.338], [8.121, 3.355, 1.486], [4.647, 7.205, 0.014], [4.311, 6.89, 4.533]], "N": [[9.058, 0.577, 8.266], [5.143, 2.32, 6.756], [9.672, 4.108, 2.228], [6.588, 7.343, 5.074], [1.384, 0.898, 0.913], [8.315, 1.582, 1.533], [0.525, 1.063, 6.114], [5.473, 4.086, 8.844], [2.799, 2.428, 5.37], [9.504, 6.445, 4.458], [3.929, 8.821, 0.465], [7.906, 8.997, 0.579], [3.078, 4.103, 7.507], [4.372, 5.106, 3.837]], "O": [[1.703, 4.917, 0.016], [7.647, 3.065, 7.554], [0.327, 3.813, 7.91], [6.354, 1.382, 9.038], [6.526, 4.006, 1.986], [1.384, 6.164, 7.349], [7.434, 4.66, 4.554], [3.017, 1.48, 8.2], [8.097, 9.205, 3.31], [0.19, 3.434, 5.014], [1.169, 8.704, 3.059], [4.379, 7.862, 3.054], [4.496, 5.725, 1.003], [5.846, 0.214, 2.145], [6.494, 6.761, 0.001], [5.379, 5.286, 6.476], [4.341, 7.924, 6.149], [1.928, 8.904, 7.88], [5.51, 0.134, 5.142], [9.323, 6.694, 0.378], [2.491, 6.994, 5.11], [9.59, 8.259, 6.565], [3.342, 0.48, 2.723], [7.518, 1.672, 5.499], [7.594, 6.739, 2.315], [1.127, 1.597, 3.413], [1.849, 6.158, 2.377], [5.379, 2.64, 4.118], [2.804, 3.506, 2.482], [7.938, 4.413, 0.065], [8.288, 5.745, 7.058], [6.498, 8.799, 7.466], [3.923, 6.522, 8.269]], "Si": [[1.649, 4.704, 8.177], [0.463, 9.562, 7.208], [7.468, 0.186, 2.033], [7.882, 7.297, 0.819], [3.421, 2.47, 6.988], [6.098, 2.675, 8.133], [4.501, 4.988, 7.789], [4.427, 9.181, 2.097], [5.856, 8.566, 6.013], [1.172, 2.131, 5.042], [5.931, 1.671, 5.371], [1.749, 0.29, 2.516]]}}, "structure_relaxed_by_dft": {"cubic_cell_side_angstrom": 9.771, "positions_angstrom": {"Al": [[0.6, 5.578, 1.195], [1.207, 2.784, 2.03], [1.349, 7.143, 3.796], [3.679, 3.317, 4.072], [7.965, 7.584, 3.845], [6.018, 4.248, 3.609], [8.718, 1.825, 6.773], [7.28, 9.709, 8.71], [2.739, 0.171, 9.304], [8.501, 4.435, 8.203], [9.694, 6.599, 6.324], [6.916, 5.764, 5.886], [6.143, 4.963, 0.514], [9.201, 4.656, 3.993], [3.377, 5.244, 2.249], [2.781, 7.4, 6.94], [9.369, 0.635, 0.356], [8.125, 3.365, 1.466], [4.636, 7.195, 0.018], [4.363, 6.899, 4.535]], "N": [[9.053, 0.562, 8.278], [5.139, 2.327, 6.766], [9.669, 4.125, 2.204], [6.55, 7.344, 5.047], [1.394, 0.89, 0.911], [8.328, 1.595, 1.539], [0.513, 1.08, 6.133], [5.468, 4.082, 8.847], [2.797, 2.408, 5.365], [9.506, 6.459, 4.458], [3.943, 8.822, 0.467], [7.912, 9.003, 0.602], [3.07, 4.095, 7.495], [4.379, 5.092, 3.827]], "O": [[1.708, 4.918, 0.007], [7.64, 3.055, 7.567], [0.324, 3.819, 7.907], [6.34, 1.368, 9.037], [6.53, 4.001, 1.984], [1.371, 6.17, 7.347], [7.437, 4.651, 4.55], [2.991, 1.482, 8.183], [8.091, 9.243, 3.341], [0.234, 3.457, 4.978], [1.172, 8.694, 3.048], [4.385, 7.861, 3.043], [4.499, 5.721, 1.011], [5.849, 0.214, 2.151], [6.497, 6.756, 0.01], [5.372, 5.293, 6.468], [4.344, 7.928, 6.182], [1.919, 8.9, 7.885], [5.501, 0.133, 5.167], [9.326, 6.706, 0.364], [2.517, 6.983, 5.106], [9.588, 8.277, 6.531], [3.345, 0.476, 2.735], [7.519, 1.66, 5.513], [7.608, 6.769, 2.321], [1.116, 1.587, 3.407], [1.848, 6.152, 2.382], [5.385, 2.623, 4.122], [2.789, 3.502, 2.475], [7.931, 4.426, 0.055], [8.28, 5.749, 7.039], [6.528, 8.799, 7.46], [3.915, 6.5, 8.272]], "Si": [[1.648, 4.709, 8.168], [0.462, 9.561, 7.214], [7.473, 0.201, 2.049], [7.887, 7.3, 0.823], [3.422, 2.461, 6.975], [6.092, 2.67, 8.147], [4.498, 4.97, 7.781], [4.433, 9.185, 2.108], [5.849, 8.566, 6.027], [1.168, 2.124, 5.045], [5.931, 1.668, 5.388], [1.755, 0.284, 2.523]]}}, "run_times": ["a learned potential's quench at 7 K/ps in LAMMPS, 4 melts to a run, 4 runs (398 to 403 atoms): 4,226 to 6,659 s each on 4 vCPUs (AMD EPYC).", "a learned potential's quench of 6 small cells in LAMMPS (79 atoms): 363 s on 4 vCPUs (AMD EPYC).", "r²SCAN relaxation, 6 runs (77 to 79 atoms): 10 to 27 s each on 16 vCPUs (AMD EPYC, Intel Xeon).", "r²SCAN single point, 6 runs (77 to 79 atoms): 7 to 9 s each on 16 vCPUs (AMD EPYC, Intel Xeon).", "HSE06 single point, 6 runs (77 to 79 atoms): 11 to 22 s each on 16 vCPUs (AMD EPYC, Intel Xeon)."]}